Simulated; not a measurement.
{"formula": "Pt2PoSe3", "space_group": "C2/m", "property": "plasma frequency and Fermi velocity", "method": {"name": "r²SCAN+rVV10", "program": "The DFT code and BoltzTraP2 26.3.1", "known_error": "In our tests on 28 metals, its plasma frequencies missed the measured ones by 13% in the median and were mostly too high, most of all in the magnets Fe and FeSn, at 1.7 and 2.6 times the measured."}, "notes": ["BoltzTraP2 interpolated the bands from 514 irreducible k-points. The sums over the Fermi surface are at 300 K, without spin–orbit coupling. The plasma frequency is Drude's, unscreened. All electrons are taken to have one mean free path λ, which isn't calculated. Correlations that make electrons heavier are left out.", "The remaining notes are on the crystal's structure and ground state.", "Nearly all the compounds of Po from which the hull is built are copies of like elements' compounds, so a missing competing phase is likelier than usual."], "caution": "Some of these results are doubtful; see the notes after them.", "structure": {"cell": {"a": 15.532, "b": 3.796, "c": 12.436, "beta": 125.65}, "sites": [["Pt", "4i", 0.1246, 0, 0.3826], ["Pt", "4i", 0.3695, 0, 0.125], ["Po", "4i", 0.0795, 0, 0.6917], ["Se", "4i", 0.1773, 0, 0.0374], ["Se", "4i", 0.3149, 0, 0.4541], ["Se", "4i", 0.4367, 0, 0.7815]], "relaxed_in": "r²SCAN+rVV10", "starting_structure": "a guess, made by putting other elements into another crystal's structure, with its cell estimated from like compounds, by learned potentials and a fit to DFT's volumes"}, "values": {"plasma_frequency_eV": 0.84, "rms_fermi_velocity_1e5_m_per_s": 2.47, "resistivity_times_mean_free_path_1e-16_ohm_m2": 186, "lowest_plasma_frequency_eV": 0.68, "highest_plasma_frequency_eV": 0.93, "resistivity_times_mean_free_path_along_best_axis_1e-16_ohm_m2": 145, "resistivity_times_mean_free_path_along_worst_axis_1e-16_ohm_m2": 265}, "ground_state": {"method": "r²SCAN+rVV10", "program": "dft", "energy_above_hull_meV_per_atom": 48, "magnetic_order": "none"}, "notes_on_the_results": {"notes": ["The plasma frequency is 0.93 eV at 5° from the normal to the bc plane, 0.88 along b and 0.68 at 5° from c, with a root mean square of 0.84. On their own k-mesh, these sums have 0.11 states per eV and atom at the Fermi level.", "The resistivity times λ is 145 × 10⁻¹⁶ Ω m² at 9° from the normal to the bc plane, 183 along b and 265 at 9° from c, with a harmonic mean of 186.", "In this method it has few carriers, whose number rests on a slight overlap of the bands, so these figures are only rough.", "The remaining notes are on the crystal's structure and ground state.", "The ground state's bands, in r²SCAN+rVV10, touch or overlap only slightly, and that functional can close a real gap.", "Spin–orbit coupling takes the ground state's density of states at the Fermi level from 0.10 to 0.22 per eV per atom."]}, "run_times": {"this_property": ["r²SCAN+rVV10 single point with band energies, 5 runs (12 atoms, 144 k-points): from 29 s (bands at 69 k-points) to 1.7 min (bands at 514 k-points) on 16 vCPUs (Intel Xeon), summing to 5.2 min.", "BoltzTraP2, band interpolation and Boltzmann transport, 3 runs (12 atoms): from 4 s (4 bands, 69 irreducible k-points) to 5 s (5 bands, 514 irreducible k-points) on 4 vCPUs (AMD EPYC), summing to 13 s.", "Together these used 84 vCPU-minutes."]}}